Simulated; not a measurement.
{"series": "Diffusion of Ti along interfaces of Ru (hcp)", "what_changes": "the liner or cap", "about": "These values are gathered from the members' own records, and the series may have further members that aren't given here. A pair of members is compared in the methods that have both. The methods disagree on it if two put it in opposite orders, each by more than any stated margin, and it's otherwise too close to tell if one is within that margin. Signs are counted likewise. A percentage is null where the mean size is within the margin. Agreement between methods doesn't show that they're right.", "quantities": [{"quantity": "activation energy in the easiest direction, in eV", "methods_and_checks": [{"for": ["coincidence interface of Ru(0001) with N-terminated TiN(111)", "coincidence interface of Ru(0001) with N-terminated WC-type TaN(0001)", "coincidence interface of Ru(0001) with N-terminated wurtzite AlN(000-1)", "coincidence interface of Ru(0001) with O-terminated α-quartz SiO2(0001)", "coincidence interface of Ru(0001) with Si-terminated 3C-SiC(111)", "coincidence interface of Ru(0001) with Ta-terminated WC-type TaN(0001)", "coincidence interface of Ru(0001) with Ti(0001)", "coincidence interface of Ru(0001) with Ti-terminated TiN(111)", "coincidence interface of Ru(0001) with TiN(001)", "coincidence interface of Ru(0001) with bcc Ta(110)", "coincidence interface of Ru(0001) with β-Si3N4(0001)"], "about": "r²SCAN forms and saddles in the DFT code, from a learned potential's search, with the other methods as single points on those structures, scaled to their own lattices. They're at 0 K, with one defect in a small periodic cell. Each activation energy counts from the lowest state in its own cell, so an interface that binds the mover can have a higher one than the crystal and still carry more. H, B, C, N and O were made to travel only as interstitials. Guests weren't tried inside the liner or cap. This sort missed its lab check, of activation energies along wires' interfaces. Differences between liners or caps were off by 0.39 eV, or 128% of their measured size. Real liners and caps are often amorphous, and ours are crystals."}, {"for": ["coincidence interface of Ru(0001) with two sheets of graphene"], "about": "r²SCAN+rVV10 forms and saddles in the DFT code, from a learned potential's search, with the other methods as single points on those structures, scaled to their own lattices. They're at 0 K, with one defect in a small periodic cell. Each activation energy counts from the lowest state in its own cell, so an interface that binds the mover can have a higher one than the crystal and still carry more. H, B, C, N and O were made to travel only as interstitials. Guests weren't tried inside the liner or cap. This sort missed its lab check, of activation energies along wires' interfaces. Differences between liners or caps were off by 0.39 eV, or 128% of their measured size. Real liners and caps are often amorphous, and ours are crystals."}], "members": [{"member": "coincidence interface of Ru(0001) with N-terminated TiN(111)", "r²SCAN": 3.59, "PBEsol": 4.16, "RPBE": 3.33}, {"member": "coincidence interface of Ru(0001) with N-terminated WC-type TaN(0001)", "r²SCAN": 3.44, "PBEsol": 3.82, "RPBE": 3.21}, {"member": "coincidence interface of Ru(0001) with N-terminated wurtzite AlN(000-1)", "note": "For Ti in place of Ru, with one Ru vacancy, at the interface: at its highest point in either direction the two sides have sheared by 0.4 Å, which one defect couldn't do to a wide interface, so that barrier may depend on the cell's width.", "r²SCAN": 3.72, "PBEsol": 4.02, "RPBE": 3.42}, {"member": "coincidence interface of Ru(0001) with O-terminated α-quartz SiO2(0001)", "note": "For Ti as an interstitial, or on a site beside an interstitial Ru atom, at the interface: in this narrow cell it can travel through its periodic image, by a closed row of displaced atoms or by leaving a part of itself behind, which is no lone defect's route. Such forms, and the hops whose proposed paths do so, were set aside. For Ti as an interstitial, or on a site beside an interstitial Ru atom, at the interface: the host can rebuild around it into a structure that is 0.10 eV lower in r²SCAN, at the relaxations' settings. That was set aside, so its forms here are only metastable, and a route through rebuilt ones might have a lower top.", "r²SCAN": 2.81, "PBEsol": 2.63, "RPBE": 2.62}, {"member": "coincidence interface of Ru(0001) with Si-terminated 3C-SiC(111)", "r²SCAN": 4.59, "PBEsol": 4.7, "RPBE": 4.33}, {"member": "coincidence interface of Ru(0001) with Ta-terminated WC-type TaN(0001)", "r²SCAN": 3.69, "PBEsol": 3.96, "RPBE": 3.48}, {"member": "coincidence interface of Ru(0001) with Ti(0001)", "note": "For Ti in place of Ru, with one Ru vacancy, at the interface: the host can rebuild around it into a structure that is 1.65 eV lower in r²SCAN, at the relaxations' settings. That was set aside, so its forms here are only metastable, and a route through rebuilt ones might have a lower top. For Ti as an interstitial, or on a site beside an interstitial Ru atom, at the interface: at its highest point in either direction the two sides have sheared by 0.5 Å, which one defect couldn't do to a wide interface, so that barrier may depend on the cell's width. For Ti as an interstitial, or on a site beside an interstitial Ru atom, at the interface: the host can rebuild around it into a structure that is 1.61 eV lower in r²SCAN, at the relaxations' settings. That was set aside, so its forms here are only metastable, and a route through rebuilt ones might have a lower top.", "r²SCAN": 3.41, "PBEsol": 3.53, "RPBE": 3.19}, {"member": "coincidence interface of Ru(0001) with Ti-terminated TiN(111)", "r²SCAN": 4.12, "PBEsol": 4.32, "RPBE": 3.84}, {"member": "coincidence interface of Ru(0001) with TiN(001)", "r²SCAN": 3.28, "PBEsol": 3.41, "RPBE": 3.05}, {"member": "coincidence interface of Ru(0001) with bcc Ta(110)", "note": "For Ti in place of Ru, with one Ru vacancy, at the interface: the host can rebuild around it into a structure that is 0.51 eV lower in r²SCAN, at the relaxations' settings. That was set aside, so its forms here are only metastable, and a route through rebuilt ones might have a lower top.", "r²SCAN": 3.72, "PBEsol": 3.96, "RPBE": 3.46}, {"member": "coincidence interface of Ru(0001) with two sheets of graphene", "note": "For Ti on a site, at the interface: in RPBE+D4, the program warns that its dispersion energy in the cell without the defect may not compare with other structures'. For Ti on a site, at the interface: in RPBE+D4, the program warns that its dispersion energy at its lowest form may not compare with other structures'. For Ti in place of Ru, with one Ru vacancy, at the interface: in RPBE+D4, the program warns that its dispersion energy in the cell without the defect may not compare with other structures'. For Ti in place of Ru, with one Ru vacancy, at the interface: in RPBE+D4, the program warns that its dispersion energy at its lowest form may not compare with other structures'. For Ti in place of Ru, with one Ru vacancy, at the interface: in RPBE+D4, the program warns that its dispersion energy at its highest point along [2-1-10] may not compare with other structures'.", "r²SCAN+rVV10": 3.25, "rev-vdW-DF2": 3.11, "RPBE+D4": 3.21}, {"member": "coincidence interface of Ru(0001) with β-Si3N4(0001)", "r²SCAN": 3.34, "PBEsol": 3.5, "RPBE": 3.14}], "agreement": {"margin": 0.05, "all methods": {"on_each_member's_sign": {"agree": 12, "disagree": 0}, "on_each_pair's_order": {"agree": 47, "disagree": 4, "too_close_to_tell": 4}}, "PBEsol against r²SCAN": {"on_each_member's_sign": {"agree": 11, "disagree": 0}, "on_each_pair's_order": {"agree": 47, "disagree": 3, "too_close_to_tell": 5}, "mean_difference": 0.209, "mean_absolute_difference_as_percent_of_the_mean_size": 6.7, "mean_absolute_difference_in_changes_between_members_as_percent_of_their_mean_size": 40.2}, "RPBE against r²SCAN": {"on_each_member's_sign": {"agree": 11, "disagree": 0}, "on_each_pair's_order": {"agree": 50, "disagree": 0, "too_close_to_tell": 5}, "mean_difference": -0.24, "mean_absolute_difference_as_percent_of_the_mean_size": 6.6, "mean_absolute_difference_in_changes_between_members_as_percent_of_their_mean_size": 7.9}}}, {"quantity": "segregation energy of the lowest state, in eV (negative where it's bound)", "methods_and_checks": [{"for": ["coincidence interface of Ru(0001) with N-terminated TiN(111)", "coincidence interface of Ru(0001) with N-terminated WC-type TaN(0001)", "coincidence interface of Ru(0001) with N-terminated wurtzite AlN(000-1)", "coincidence interface of Ru(0001) with O-terminated α-quartz SiO2(0001)", "coincidence interface of Ru(0001) with Si-terminated 3C-SiC(111)", "coincidence interface of Ru(0001) with Ta-terminated WC-type TaN(0001)", "coincidence interface of Ru(0001) with Ti(0001)", "coincidence interface of Ru(0001) with Ti-terminated TiN(111)", "coincidence interface of Ru(0001) with TiN(001)", "coincidence interface of Ru(0001) with bcc Ta(110)", "coincidence interface of Ru(0001) with β-Si3N4(0001)"], "about": "r²SCAN forms and saddles in the DFT code, from a learned potential's search, with the other methods as single points on those structures, scaled to their own lattices. They're at 0 K, with one defect in a small periodic cell. Each activation energy counts from the lowest state in its own cell, so an interface that binds the mover can have a higher one than the crystal and still carry more. H, B, C, N and O were made to travel only as interstitials. Guests weren't tried inside the liner or cap. This sort missed its lab check, of activation energies along wires' interfaces. Differences between liners or caps were off by 0.39 eV, or 128% of their measured size. Real liners and caps are often amorphous, and ours are crystals."}, {"for": ["coincidence interface of Ru(0001) with two sheets of graphene"], "about": "r²SCAN+rVV10 forms and saddles in the DFT code, from a learned potential's search, with the other methods as single points on those structures, scaled to their own lattices. They're at 0 K, with one defect in a small periodic cell. Each activation energy counts from the lowest state in its own cell, so an interface that binds the mover can have a higher one than the crystal and still carry more. H, B, C, N and O were made to travel only as interstitials. Guests weren't tried inside the liner or cap. This sort missed its lab check, of activation energies along wires' interfaces. Differences between liners or caps were off by 0.39 eV, or 128% of their measured size. Real liners and caps are often amorphous, and ours are crystals."}], "members": [{"member": "coincidence interface of Ru(0001) with N-terminated TiN(111)", "r²SCAN": -2.17, "PBEsol": -2.32, "RPBE": -2.07}, {"member": "coincidence interface of Ru(0001) with N-terminated WC-type TaN(0001)", "r²SCAN": -2.27, "PBEsol": -2.29, "RPBE": -2.08}, {"member": "coincidence interface of Ru(0001) with N-terminated wurtzite AlN(000-1)", "note": "For Ti in place of Ru, with one Ru vacancy, at the interface: at its highest point in either direction the two sides have sheared by 0.4 Å, which one defect couldn't do to a wide interface, so that barrier may depend on the cell's width.", "r²SCAN": -1.77, "PBEsol": -1.82, "RPBE": -1.6}, {"member": "coincidence interface of Ru(0001) with O-terminated α-quartz SiO2(0001)", "note": "For Ti as an interstitial, or on a site beside an interstitial Ru atom, at the interface: in this narrow cell it can travel through its periodic image, by a closed row of displaced atoms or by leaving a part of itself behind, which is no lone defect's route. Such forms, and the hops whose proposed paths do so, were set aside. For Ti as an interstitial, or on a site beside an interstitial Ru atom, at the interface: the host can rebuild around it into a structure that is 0.10 eV lower in r²SCAN, at the relaxations' settings. That was set aside, so its forms here are only metastable, and a route through rebuilt ones might have a lower top.", "r²SCAN": -3.42, "PBEsol": -2.95, "RPBE": -2.8}, {"member": "coincidence interface of Ru(0001) with Si-terminated 3C-SiC(111)", "r²SCAN": -0.95, "PBEsol": -0.95, "RPBE": -0.89}, {"member": "coincidence interface of Ru(0001) with Ta-terminated WC-type TaN(0001)", "r²SCAN": -0.21, "PBEsol": -0.21, "RPBE": -0.2}, {"member": "coincidence interface of Ru(0001) with Ti(0001)", "note": "For Ti in place of Ru, with one Ru vacancy, at the interface: the host can rebuild around it into a structure that is 1.65 eV lower in r²SCAN, at the relaxations' settings. That was set aside, so its forms here are only metastable, and a route through rebuilt ones might have a lower top. For Ti as an interstitial, or on a site beside an interstitial Ru atom, at the interface: at its highest point in either direction the two sides have sheared by 0.5 Å, which one defect couldn't do to a wide interface, so that barrier may depend on the cell's width. For Ti as an interstitial, or on a site beside an interstitial Ru atom, at the interface: the host can rebuild around it into a structure that is 1.61 eV lower in r²SCAN, at the relaxations' settings. That was set aside, so its forms here are only metastable, and a route through rebuilt ones might have a lower top.", "r²SCAN": -0.26, "PBEsol": -0.26, "RPBE": -0.24}, {"member": "coincidence interface of Ru(0001) with Ti-terminated TiN(111)", "r²SCAN": -0.21, "PBEsol": -0.2, "RPBE": -0.18}, {"member": "coincidence interface of Ru(0001) with TiN(001)", "r²SCAN": -0.72, "PBEsol": -0.8, "RPBE": -0.72}, {"member": "coincidence interface of Ru(0001) with bcc Ta(110)", "note": "For Ti in place of Ru, with one Ru vacancy, at the interface: the host can rebuild around it into a structure that is 0.51 eV lower in r²SCAN, at the relaxations' settings. That was set aside, so its forms here are only metastable, and a route through rebuilt ones might have a lower top.", "r²SCAN": -0.23, "PBEsol": -0.22, "RPBE": -0.21}, {"member": "coincidence interface of Ru(0001) with two sheets of graphene", "note": "For Ti on a site, at the interface: in RPBE+D4, the program warns that its dispersion energy in the cell without the defect may not compare with other structures'. For Ti on a site, at the interface: in RPBE+D4, the program warns that its dispersion energy at its lowest form may not compare with other structures'. For Ti in place of Ru, with one Ru vacancy, at the interface: in RPBE+D4, the program warns that its dispersion energy in the cell without the defect may not compare with other structures'. For Ti in place of Ru, with one Ru vacancy, at the interface: in RPBE+D4, the program warns that its dispersion energy at its lowest form may not compare with other structures'. For Ti in place of Ru, with one Ru vacancy, at the interface: in RPBE+D4, the program warns that its dispersion energy at its highest point along [2-1-10] may not compare with other structures'.", "r²SCAN+rVV10": -0.93, "rev-vdW-DF2": -0.93, "RPBE+D4": -0.64}, {"member": "coincidence interface of Ru(0001) with β-Si3N4(0001)", "r²SCAN": -1.21, "PBEsol": -1.14, "RPBE": -1.12}], "agreement": {"margin": 0.05, "all methods": {"on_each_member's_sign": {"agree": 12, "disagree": 0}, "on_each_pair's_order": {"agree": 48, "disagree": 0, "too_close_to_tell": 7}}, "PBEsol against r²SCAN": {"on_each_member's_sign": {"agree": 11, "disagree": 0}, "on_each_pair's_order": {"agree": 48, "disagree": 0, "too_close_to_tell": 7}, "mean_difference": 0.0236, "mean_absolute_difference_as_percent_of_the_mean_size": 6.4, "mean_absolute_difference_in_changes_between_members_as_percent_of_their_mean_size": 11.7}, "RPBE against r²SCAN": {"on_each_member's_sign": {"agree": 11, "disagree": 0}, "on_each_pair's_order": {"agree": 48, "disagree": 0, "too_close_to_tell": 7}, "mean_difference": 0.119, "mean_absolute_difference_as_percent_of_the_mean_size": 9.8, "mean_absolute_difference_in_changes_between_members_as_percent_of_their_mean_size": 13.4}}}, {"quantity": "activation energy in the easiest direction less the perfect crystal's, in eV", "methods_and_checks": [{"for": ["coincidence interface of Ru(0001) with N-terminated TiN(111)", "coincidence interface of Ru(0001) with N-terminated WC-type TaN(0001)", "coincidence interface of Ru(0001) with N-terminated wurtzite AlN(000-1)", "coincidence interface of Ru(0001) with O-terminated α-quartz SiO2(0001)", "coincidence interface of Ru(0001) with Si-terminated 3C-SiC(111)", "coincidence interface of Ru(0001) with Ta-terminated WC-type TaN(0001)", "coincidence interface of Ru(0001) with Ti(0001)", "coincidence interface of Ru(0001) with Ti-terminated TiN(111)", "coincidence interface of Ru(0001) with TiN(001)", "coincidence interface of Ru(0001) with bcc Ta(110)", "coincidence interface of Ru(0001) with β-Si3N4(0001)"], "about": "r²SCAN forms and saddles in the DFT code, from a learned potential's search, with the other methods as single points on those structures, scaled to their own lattices. They're at 0 K, with one defect in a small periodic cell. Each activation energy counts from the lowest state in its own cell, so an interface that binds the mover can have a higher one than the crystal and still carry more. H, B, C, N and O were made to travel only as interstitials. Guests weren't tried inside the liner or cap. This sort missed its lab check, of activation energies along wires' interfaces. Differences between liners or caps were off by 0.39 eV, or 128% of their measured size. Real liners and caps are often amorphous, and ours are crystals."}, {"for": ["coincidence interface of Ru(0001) with two sheets of graphene"], "about": "r²SCAN+rVV10 forms and saddles in the DFT code, from a learned potential's search, with the other methods as single points on those structures, scaled to their own lattices. They're at 0 K, with one defect in a small periodic cell. Each activation energy counts from the lowest state in its own cell, so an interface that binds the mover can have a higher one than the crystal and still carry more. H, B, C, N and O were made to travel only as interstitials. Guests weren't tried inside the liner or cap. This sort missed its lab check, of activation energies along wires' interfaces. Differences between liners or caps were off by 0.39 eV, or 128% of their measured size. Real liners and caps are often amorphous, and ours are crystals."}], "members": [{"member": "coincidence interface of Ru(0001) with N-terminated TiN(111)", "r²SCAN": -1.47, "PBEsol": -1.17, "RPBE": -1.4}, {"member": "coincidence interface of Ru(0001) with N-terminated WC-type TaN(0001)", "r²SCAN": -1.62, "PBEsol": -1.51, "RPBE": -1.51}, {"member": "coincidence interface of Ru(0001) with N-terminated wurtzite AlN(000-1)", "note": "For Ti in place of Ru, with one Ru vacancy, at the interface: at its highest point in either direction the two sides have sheared by 0.4 Å, which one defect couldn't do to a wide interface, so that barrier may depend on the cell's width.", "r²SCAN": -1.33, "PBEsol": -1.3, "RPBE": -1.31}, {"member": "coincidence interface of Ru(0001) with O-terminated α-quartz SiO2(0001)", "note": "For Ti as an interstitial, or on a site beside an interstitial Ru atom, at the interface: in this narrow cell it can travel through its periodic image, by a closed row of displaced atoms or by leaving a part of itself behind, which is no lone defect's route. Such forms, and the hops whose proposed paths do so, were set aside. For Ti as an interstitial, or on a site beside an interstitial Ru atom, at the interface: the host can rebuild around it into a structure that is 0.10 eV lower in r²SCAN, at the relaxations' settings. That was set aside, so its forms here are only metastable, and a route through rebuilt ones might have a lower top.", "r²SCAN": -2.25, "PBEsol": -2.69, "RPBE": -2.1}, {"member": "coincidence interface of Ru(0001) with Si-terminated 3C-SiC(111)", "r²SCAN": -0.47, "PBEsol": -0.63, "RPBE": -0.4}, {"member": "coincidence interface of Ru(0001) with Ta-terminated WC-type TaN(0001)", "r²SCAN": -1.37, "PBEsol": -1.37, "RPBE": -1.25}, {"member": "coincidence interface of Ru(0001) with Ti(0001)", "note": "For Ti in place of Ru, with one Ru vacancy, at the interface: the host can rebuild around it into a structure that is 1.65 eV lower in r²SCAN, at the relaxations' settings. That was set aside, so its forms here are only metastable, and a route through rebuilt ones might have a lower top. For Ti as an interstitial, or on a site beside an interstitial Ru atom, at the interface: at its highest point in either direction the two sides have sheared by 0.5 Å, which one defect couldn't do to a wide interface, so that barrier may depend on the cell's width. For Ti as an interstitial, or on a site beside an interstitial Ru atom, at the interface: the host can rebuild around it into a structure that is 1.61 eV lower in r²SCAN, at the relaxations' settings. That was set aside, so its forms here are only metastable, and a route through rebuilt ones might have a lower top.", "r²SCAN": -1.65, "PBEsol": -1.79, "RPBE": -1.53}, {"member": "coincidence interface of Ru(0001) with Ti-terminated TiN(111)", "r²SCAN": -0.94, "PBEsol": -1.0, "RPBE": -0.89}, {"member": "coincidence interface of Ru(0001) with TiN(001)", "r²SCAN": -1.78, "PBEsol": -1.91, "RPBE": -1.68}, {"member": "coincidence interface of Ru(0001) with bcc Ta(110)", "note": "For Ti in place of Ru, with one Ru vacancy, at the interface: the host can rebuild around it into a structure that is 0.51 eV lower in r²SCAN, at the relaxations' settings. That was set aside, so its forms here are only metastable, and a route through rebuilt ones might have a lower top.", "r²SCAN": -1.34, "PBEsol": -1.37, "RPBE": -1.27}, {"member": "coincidence interface of Ru(0001) with two sheets of graphene", "note": "For Ti on a site, at the interface: in RPBE+D4, the program warns that its dispersion energy in the cell without the defect may not compare with other structures'. For Ti on a site, at the interface: in RPBE+D4, the program warns that its dispersion energy at its lowest form may not compare with other structures'. For Ti in place of Ru, with one Ru vacancy, at the interface: in RPBE+D4, the program warns that its dispersion energy in the cell without the defect may not compare with other structures'. For Ti in place of Ru, with one Ru vacancy, at the interface: in RPBE+D4, the program warns that its dispersion energy at its lowest form may not compare with other structures'. For Ti in place of Ru, with one Ru vacancy, at the interface: in RPBE+D4, the program warns that its dispersion energy at its highest point along [2-1-10] may not compare with other structures'.", "r²SCAN+rVV10": -2.03, "rev-vdW-DF2": -1.93, "RPBE+D4": -2.22}, {"member": "coincidence interface of Ru(0001) with β-Si3N4(0001)", "r²SCAN": -1.72, "PBEsol": -1.82, "RPBE": -1.59}], "agreement": {"margin": 0.05, "all methods": {"on_each_member's_sign": {"agree": 12, "disagree": 0}, "on_each_pair's_order": {"agree": 47, "disagree": 4, "too_close_to_tell": 4}}, "PBEsol against r²SCAN": {"on_each_member's_sign": {"agree": 11, "disagree": 0}, "on_each_pair's_order": {"agree": 47, "disagree": 3, "too_close_to_tell": 5}, "mean_difference": -0.0564, "mean_absolute_difference_as_percent_of_the_mean_size": 9.4, "mean_absolute_difference_in_changes_between_members_as_percent_of_their_mean_size": 39.3}, "RPBE against r²SCAN": {"on_each_member's_sign": {"agree": 11, "disagree": 0}, "on_each_pair's_order": {"agree": 51, "disagree": 0, "too_close_to_tell": 4}, "mean_difference": 0.0918, "mean_absolute_difference_as_percent_of_the_mean_size": 6.3, "mean_absolute_difference_in_changes_between_members_as_percent_of_their_mean_size": 8.8}}}, {"quantity": "activation energy of that mover's dilute flux in the easiest direction less the perfect crystal's, in eV (with the segregation energy counted)", "methods_and_checks": [{"for": ["coincidence interface of Ru(0001) with N-terminated TiN(111)", "coincidence interface of Ru(0001) with N-terminated WC-type TaN(0001)", "coincidence interface of Ru(0001) with N-terminated wurtzite AlN(000-1)", "coincidence interface of Ru(0001) with O-terminated α-quartz SiO2(0001)", "coincidence interface of Ru(0001) with Si-terminated 3C-SiC(111)", "coincidence interface of Ru(0001) with Ta-terminated WC-type TaN(0001)", "coincidence interface of Ru(0001) with Ti(0001)", "coincidence interface of Ru(0001) with Ti-terminated TiN(111)", "coincidence interface of Ru(0001) with TiN(001)", "coincidence interface of Ru(0001) with bcc Ta(110)", "coincidence interface of Ru(0001) with β-Si3N4(0001)"], "about": "r²SCAN forms and saddles in the DFT code, from a learned potential's search, with the other methods as single points on those structures, scaled to their own lattices. They're at 0 K, with one defect in a small periodic cell. Each activation energy counts from the lowest state in its own cell, so an interface that binds the mover can have a higher one than the crystal and still carry more. H, B, C, N and O were made to travel only as interstitials. Guests weren't tried inside the liner or cap. This sort missed its lab check, of activation energies along wires' interfaces. Differences between liners or caps were off by 0.39 eV, or 128% of their measured size. Real liners and caps are often amorphous, and ours are crystals."}, {"for": ["coincidence interface of Ru(0001) with two sheets of graphene"], "about": "r²SCAN+rVV10 forms and saddles in the DFT code, from a learned potential's search, with the other methods as single points on those structures, scaled to their own lattices. They're at 0 K, with one defect in a small periodic cell. Each activation energy counts from the lowest state in its own cell, so an interface that binds the mover can have a higher one than the crystal and still carry more. H, B, C, N and O were made to travel only as interstitials. Guests weren't tried inside the liner or cap. This sort missed its lab check, of activation energies along wires' interfaces. Differences between liners or caps were off by 0.39 eV, or 128% of their measured size. Real liners and caps are often amorphous, and ours are crystals."}], "members": [{"member": "coincidence interface of Ru(0001) with N-terminated TiN(111)", "r²SCAN": -3.64, "PBEsol": -3.49, "RPBE": -3.47}, {"member": "coincidence interface of Ru(0001) with N-terminated WC-type TaN(0001)", "r²SCAN": -3.89, "PBEsol": -3.81, "RPBE": -3.6}, {"member": "coincidence interface of Ru(0001) with N-terminated wurtzite AlN(000-1)", "note": "For Ti in place of Ru, with one Ru vacancy, at the interface: at its highest point in either direction the two sides have sheared by 0.4 Å, which one defect couldn't do to a wide interface, so that barrier may depend on the cell's width.", "r²SCAN": -3.11, "PBEsol": -3.12, "RPBE": -2.91}, {"member": "coincidence interface of Ru(0001) with O-terminated α-quartz SiO2(0001)", "note": "For Ti as an interstitial, or on a site beside an interstitial Ru atom, at the interface: in this narrow cell it can travel through its periodic image, by a closed row of displaced atoms or by leaving a part of itself behind, which is no lone defect's route. Such forms, and the hops whose proposed paths do so, were set aside. For Ti as an interstitial, or on a site beside an interstitial Ru atom, at the interface: the host can rebuild around it into a structure that is 0.10 eV lower in r²SCAN, at the relaxations' settings. That was set aside, so its forms here are only metastable, and a route through rebuilt ones might have a lower top.", "r²SCAN": -5.67, "PBEsol": -5.65, "RPBE": -4.9}, {"member": "coincidence interface of Ru(0001) with Si-terminated 3C-SiC(111)", "r²SCAN": -1.43, "PBEsol": -1.58, "RPBE": -1.29}, {"member": "coincidence interface of Ru(0001) with Ta-terminated WC-type TaN(0001)", "r²SCAN": -1.58, "PBEsol": -1.58, "RPBE": -1.45}, {"member": "coincidence interface of Ru(0001) with Ti(0001)", "note": "For Ti in place of Ru, with one Ru vacancy, at the interface: the host can rebuild around it into a structure that is 1.65 eV lower in r²SCAN, at the relaxations' settings. That was set aside, so its forms here are only metastable, and a route through rebuilt ones might have a lower top. For Ti as an interstitial, or on a site beside an interstitial Ru atom, at the interface: at its highest point in either direction the two sides have sheared by 0.5 Å, which one defect couldn't do to a wide interface, so that barrier may depend on the cell's width. For Ti as an interstitial, or on a site beside an interstitial Ru atom, at the interface: the host can rebuild around it into a structure that is 1.61 eV lower in r²SCAN, at the relaxations' settings. That was set aside, so its forms here are only metastable, and a route through rebuilt ones might have a lower top.", "r²SCAN": -1.91, "PBEsol": -2.05, "RPBE": -1.77}, {"member": "coincidence interface of Ru(0001) with Ti-terminated TiN(111)", "r²SCAN": -1.14, "PBEsol": -1.2, "RPBE": -1.07}, {"member": "coincidence interface of Ru(0001) with TiN(001)", "r²SCAN": -2.5, "PBEsol": -2.71, "RPBE": -2.41}, {"member": "coincidence interface of Ru(0001) with bcc Ta(110)", "note": "For Ti in place of Ru, with one Ru vacancy, at the interface: the host can rebuild around it into a structure that is 0.51 eV lower in r²SCAN, at the relaxations' settings. That was set aside, so its forms here are only metastable, and a route through rebuilt ones might have a lower top.", "r²SCAN": -1.57, "PBEsol": -1.59, "RPBE": -1.48}, {"member": "coincidence interface of Ru(0001) with two sheets of graphene", "note": "For Ti on a site, at the interface: in RPBE+D4, the program warns that its dispersion energy in the cell without the defect may not compare with other structures'. For Ti on a site, at the interface: in RPBE+D4, the program warns that its dispersion energy at its lowest form may not compare with other structures'. For Ti in place of Ru, with one Ru vacancy, at the interface: in RPBE+D4, the program warns that its dispersion energy in the cell without the defect may not compare with other structures'. For Ti in place of Ru, with one Ru vacancy, at the interface: in RPBE+D4, the program warns that its dispersion energy at its lowest form may not compare with other structures'. For Ti in place of Ru, with one Ru vacancy, at the interface: in RPBE+D4, the program warns that its dispersion energy at its highest point along [2-1-10] may not compare with other structures'.", "r²SCAN+rVV10": -2.96, "rev-vdW-DF2": -2.87, "RPBE+D4": -2.86}, {"member": "coincidence interface of Ru(0001) with β-Si3N4(0001)", "r²SCAN": -2.92, "PBEsol": -2.97, "RPBE": -2.71}], "agreement": {"margin": 0.05, "all methods": {"on_each_member's_sign": {"agree": 12, "disagree": 0}, "on_each_pair's_order": {"agree": 52, "disagree": 0, "too_close_to_tell": 3}}, "PBEsol against r²SCAN": {"on_each_member's_sign": {"agree": 11, "disagree": 0}, "on_each_pair's_order": {"agree": 52, "disagree": 0, "too_close_to_tell": 3}, "mean_difference": -0.0355, "mean_absolute_difference_as_percent_of_the_mean_size": 3.0, "mean_absolute_difference_in_changes_between_members_as_percent_of_their_mean_size": 7.9}, "RPBE against r²SCAN": {"on_each_member's_sign": {"agree": 11, "disagree": 0}, "on_each_pair's_order": {"agree": 54, "disagree": 0, "too_close_to_tell": 1}, "mean_difference": 0.209, "mean_absolute_difference_as_percent_of_the_mean_size": 7.8, "mean_absolute_difference_in_changes_between_members_as_percent_of_their_mean_size": 11.3}}}]}